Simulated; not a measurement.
{"formula": "La3Y13O24", "space_group": "C2", "property": "effective masses", "method": {"name": "r²SCAN without spin–orbit coupling or phonons, as the bare bands' conductivity masses, averaged over each edge's carriers at 300 K", "program": "The DFT code and BoltzTraP2 26.3.1", "known_error": "We have no test on bands as narrow as its holes', whose masses depend strongly on the functional, and whose real carriers often hop as small polarons, while in our tests the electrons' masses of 12 semiconductors were 8% off HSE06's."}, "notes": ["A carrier's mass is the harmonic mean over directions.", "The distance to the next band is the least at one k-point, among the states within 0.1 eV of the edge.", "Coordinates of k are in the reciprocal axes of the conventional cell.", "The remaining notes are on the crystal's structure and ground state.", "The gap in r²SCAN is typically 20 to 30% too narrow, by our tests."], "values": {"electron_mass_mₑ": 0.67, "electron_masses_by_direction_mₑ": {"at 6° from a": 0.63, "across that direction": 0.69}, "electron_density_of_states_mass_mₑ": 0.64, "effective_density_of_conduction_states_at_300_K_per_cm3": 1.3e+19, "conduction_bottom_at": "Γ", "distance_to_the_next_conduction_band_eV": 0.55, "hole_mass_mₑ": 4.4, "hole_masses_by_direction_mₑ": {"along b": 3.5, "at 13° from a": 3.7, "at 13° from the normal to the ab plane": 8.3}, "hole_density_of_states_mass_mₑ": 5.8, "effective_density_of_valence_states_at_300_K_per_cm3": 3.5e+20, "valence_top_at": "near k = (0.76, 0, −0.02)", "distance_to_the_next_valence_band_eV": 0.07}, "structure": {"cell": {"a": 15.157, "b": 10.759, "c": 10.746, "beta": 134.78}, "sites": [["La", "2a", 0, 0, 0], ["La", "4c", 0.2199, 0.5264, 0.9707], ["Y", "2a", 0, 0.4899, 0], ["Y", "2b", 0, 0.0599, 0.5], ["Y", "2b", 0, 0.5624, 0.5], ["Y", "4c", 0.0048, 0.7742, 0.2538], ["Y", "4c", 0.0065, 0.2806, 0.2618], ["Y", "4c", 0.2191, 0.0282, 0.4716], ["Y", "4c", 0.2476, 0.7792, 0.7123], ["Y", "4c", 0.2492, 0.2751, 0.7792], ["O", "4c", 0.0971, 0.406, 0.7005], ["O", "4c", 0.0968, 0.6467, 0.9926], ["O", "4c", 0.098, 0.9076, 0.4873], ["O", "4c", 0.1056, 0.153, 0.2232], ["O", "4c", 0.1229, 0.1422, 0.771], ["O", "4c", 0.1275, 0.9043, 0.9759], ["O", "4c", 0.1298, 0.636, 0.478], ["O", "4c", 0.131, 0.4204, 0.2822], ["O", "4c", 0.1329, 0.3649, 0.0162], ["O", "4c", 0.134, 0.6855, 0.7497], ["O", "4c", 0.1421, 0.1761, 0.5242], ["O", "4c", 0.1487, 0.8749, 0.2736]], "relaxed_in": "r²SCAN", "starting_structure": "a guess, made by putting other elements into another crystal's structure, and relaxing or resizing it with learned potentials"}, "ground_state": {"method": "r²SCAN", "program": "dft", "energy_above_hull_meV_per_atom": 17, "magnetic_order": "none"}, "run_times": {"this_property": ["r²SCAN single point with band energies, 6 runs (40 atoms, 24 k-points): from 15 s (bands at 1 k-point) to 4.0 min (bands at 320 k-points) on 16 vCPUs, summing to 13 min.", "BoltzTraP2, band interpolation and Boltzmann transport (40 atoms, 14 bands, 363 irreducible k-points): 8 s on 4 vCPUs (AMD EPYC).", "Together these used 3.6 vCPU-hours."]}}